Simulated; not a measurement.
{"formula": "RbAtCl4", "space_group": "I4/mcm", "property": "effective masses", "method": {"name": "r²SCAN+rVV10 without spin–orbit coupling or phonons, as the bare bands' conductivity masses, averaged over each edge's carriers at 300 K", "program": "The DFT code and BoltzTraP2 26.3.1"}, "notes": ["A carrier's mass is the harmonic mean over directions.", "The distance to the next band is the least at one k-point, among the states within 0.1 eV of the edge.", "A density-of-states mass gives the effective density of states at 300 K, and can lie under the conductivity mass where a band isn't parabolic.", "Spin–orbit coupling on its heavy atoms can change the masses markedly.", "Coordinates of k are in the reciprocal axes of the conventional cell.", "The remaining notes are on the crystal's structure and ground state.", "Nearly all the compounds of At from which the hull is built are copies of like elements' compounds, so a missing competing phase is likelier than usual.", "Spin–orbit coupling, left out unless a result names it, is strong in At. In our r²SCAN tests it raised four astatides' formation energies by 0.2 eV per At atom, lowered KAtF₄'s by as much, and narrowed the astatides' gaps by up to 0.9 eV.", "The gap of a halide in r²SCAN+rVV10 is typically 25 to 35% too narrow, by our tests."], "caution": "Some of these results are doubtful; see the notes after them.", "values": {"electron_mass_mₑ": 1.4, "electron_masses_by_direction_mₑ": {"in the ab plane": 1.6, "along c": 1.1}, "electron_density_of_states_mass_mₑ": 1.3, "effective_density_of_conduction_states_at_300_K_per_cm3": 3.8e+19, "conduction_bottom_at": "zone-boundary point k = (0, 0, 1)", "distance_to_the_next_conduction_band_eV": 0.09, "hole_mass_mₑ": 33, "hole_masses_by_direction_mₑ": {"in the ab plane": 48, "along c": 20}, "hole_density_of_states_mass_mₑ": 24, "effective_density_of_valence_states_at_300_K_per_cm3": 3e+21, "valence_top_at": "near k = (0.46, 0, 0)", "distance_to_the_next_valence_band_eV": 0.0}, "structure": {"cell": {"a": 7.653, "c": 13.932}, "sites": [["Rb", "4a", 0, 0, 0.25], ["At", "4d", 0, 0.5, 0], ["Cl", "16l", 0.1704, 0.6704, 0.1299]], "relaxed_in": "r²SCAN+rVV10", "starting_structure": "a guess, made by putting other elements into another crystal's structure, with its cell estimated from like compounds, by learned potentials and a fit to DFT's volumes"}, "ground_state": {"method": "r²SCAN+rVV10", "program": "dft", "energy_above_hull_meV_per_atom": 0, "magnetic_order": "none"}, "notes_on_the_results": {"notes": ["With spin–orbit coupling the valence top is at Γ, so the holes' masses may differ from these."], "on_the_method": {"known_error": "We have no test on bands as narrow as its holes', whose masses depend strongly on the functional, and whose real carriers often hop as small polarons, while in our tests the electrons' masses of 12 semiconductors were 8% off HSE06's."}}, "run_times": {"this_property": ["r²SCAN+rVV10 single point with band energies, 3 runs (12 atoms, 3×3×3 k-mesh): from 22 s (bands at 1 k-point) to 36 s (bands at 20 k-points) on 4 vCPUs (Intel Xeon), summing to 87 s.", "r²SCAN+rVV10 single point with band energies, 4 runs (12 atoms, 3×3×3 k-mesh): from 25 s to 65 s (both of those: bands at 320 k-points) on 16 vCPUs, summing to 2.5 min.", "BoltzTraP2, band interpolation and Boltzmann transport (12 atoms, 6 bands, 382 irreducible k-points): 15 s on 4 vCPUs (Intel Xeon).", "Together these used 48 vCPU-minutes."]}}